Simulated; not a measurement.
{"material": "Fm-3m HoTe(100) on I4/mmm Rb₂CaH₄(001)", "family": "metals on semiconductors and insulators", "design": {"substrate": "Rb2CaH4", "film": "HoTe", "fit": 1}, "method": "One abrupt interface between two stoichiometric slabs in vacuum, at 0 K, with the film strained to the substrate. Each crystal was relaxed beforehand in r²SCAN+rVV10 in VASP. The learned potential PET-MAD ranked its faces and endings, and with D3 chose the arrangement, and but for a ferromagnet set the film's thinning and inner displacements and each slab's far face, which DFT holds as they are. r²SCAN+rVV10 in our DFT code (PAW, 480 eV, dipole correction) relaxed up to 6 Å on each side of the interface, and the same atoms of each slab alone, for up to three pairs of endings. The values are those of the pair with the highest work of separation less what its two cuts cost in the potential. Band edges are those of the unstrained bulk crystals in HSE06, plus any spin–orbit shift from r²SCAN in VASP, lined up by the atoms' potentials in each slab's middle, and followed to the interface along any field there.", "check_against_measurements": {"summary": "The barriers were compared with published measurements on 249 pairs, whatever face was measured and with a pair's two barriers related by its measured gap, and were 0.45 eV off for electrons and 0.53 for holes (root mean square), with the largest misses on wide gaps. Their differences between two substrates under one metal beat predicting none, though for electrons only narrowly without the gaps of over 5 eV, but those between two metals on one substrate didn't: they were 0.44 eV off against 0.38, though 70% of those measured at 0.2 eV or more had the right sign. The works were compared with those of 62 pairs, mostly from liquid drops on ceramics or glass and then raised by 28% (the median by which the solid metals' calculated surface energies exceed their liquids' measured surface tensions), and were 0.76 J/m² too high on average, most of all on nitrides, SiC and diamond, and their differences were worse than predicting none (1.04 against 0.54 J/m²). The dipole is unchecked. Where two metals' barriers were calculated to differ by 0.65 eV or more, the measured difference was typically a third of that, so a ranking of metals is the calculation's, and may not hold in real contacts. The 25 electron barriers that were calculated at 0.6 eV or less, with 1.5 eV or more for holes, were 0.5 eV too low on average. About a fifth of the library was added after this comparison: most of its magnets, ordered alloys and semimetals, every crystal of over 24 atoms, and those with Pr, Nd or a noble gas. Eleven electron barriers with those metals, seven of them Cr's, were then 0.77 eV off, or 0.43 without Cr on BN, which was 2.2 eV too low. Three more were stopped unfinished.", "properties": {"electron barrier": {"bar": "missed, with an error in a change of substrate of 0.63 eV, against a bar of 0.40 and 1.31 for predicting no change", "least_change_taken_as_resolved": "0.65 eV"}, "hole barrier": {"bar": "missed, with an error in a change of substrate of 0.80 eV, against a bar of 0.40 and 1.71 for predicting no change", "least_change_taken_as_resolved": "0.8 eV"}}, "failed": {"a barrier's change between two metals on one substrate": "an error of 0.44 eV, against a bar of 0.40 and 0.38 for predicting no change", "work of separation": "an error in a change of 1.04 J/m², against a bar of 0.45 and 0.54 for predicting no change"}}, "known_limit": "Against measurements of liquid metals on crystals with a gap, this method's works of separation did worse than predicting no change. They are those of ideal, clean faces, and can be many times the measured ones, above all on diamond, SiC and nitrides. Where our DFT code holds a lanthanide's 4f shell in the core, it uses pslibrary's PAW files with an added f projector. That projector was set by agreement with VASP, so a repeat in VASP isn't wholly independent. Our DFT code often warns that a k-mesh, which is shifted off Γ, lacks the crystal's symmetry. For 107 bulk crystals with that warning, the HSE06 gaps were within 0.1 eV of VASP's. Its effect on the slabs is untested.", "warnings": ["The 4f electrons of Ho are held in the core, as for a trivalent atom.", "Nothing tests whether the two crystals would react, or whether this interface could be grown. Other faces, endings or oxygen contents can give very different values."], "substrate": {"formula": "Rb2CaH4", "space_group": "I4/mmm", "lattice_lengths_A": [4.459, 4.459, 14.713], "face": "(001)", "cells_in_the_ending": 1, "outer_planes_before_relaxing": "RbH, CaH₂ at 2.3 Å", "hse06_gap_eV": 4.43, "spin_orbit_coupling_included": true, "bare_ionisation_energy_eV": 4.65, "bare_electron_affinity_eV": 0.22}, "film": {"formula": "HoTe", "space_group": "Fm-3m", "lattice_lengths_A": [6.089, 6.089, 6.089], "face": "(100)", "cells_in_the_ending": 1, "outer_planes_before_relaxing": "HoTe, HoTe at 3.0 Å", "bare_work_function_eV": 2.98}, "fit": "1 cell of HoTe(100) on 1 of Rb₂CaH₄(001), with [01-1] along [010], in 19.9 Å² and 29 atoms; the film is strained by +3.6% and +3.6% in the plane and −0.8% along its normal", "values": {"electron_barrier_eV": 0.35, "hole_barrier_eV": 4.07, "work_of_separation_J_per_m2": 0.48, "shortest_distance_across_A": 2.51, "interface_dipole_eV": 2.4}, "standard_errors": {}, "definitions": {"electron_barrier_eV": "The substrate's conduction edge less the Fermi level.", "hole_barrier_eV": "The Fermi level less the substrate's valence edge.", "work_of_separation_J_per_m2": "The energy to part the interface into two relaxed slabs, with the film still strained.", "shortest_distance_across_A": "The shortest distance between an atom of the substrate and one of the film.", "interface_dipole_eV": "How far joining raises the film's levels against the substrate's, from where a common vacuum level puts them."}, "search": ["the learned potential PET-MAD, with D3's dispersion, relaxed 32 placings, and has a work of separation of 0.50 J/m² for this one", "Rb₂CaH₄ ends, before relaxing and in one cell of its face, in RbH, CaH₂ at 2.3 Å", "HoTe ends, before relaxing and in one cell of its face, in HoTe, HoTe at 3.0 Å", "the potential has no spin, and was given Y in place of Ho"], "other_endings": [], "bonding": "shortest distance across 2.51 Å (Ho–H, the film's atom first); contacts within 1.17 times their covalent radii and 0.7 Å of both atoms' shortest: Ho–H 5.0 per nm² at 2.51 Å, Te–Rb 5.0 per nm² at 3.21 Å", "structure": {"cell_A": [[4.459, 0.0, 0.0], [0.0, 4.459, 0.0], [0.0, 0.0, 44.8]], "symbols": "H Rb Ca H H Rb H H Rb Ca H H Rb H H Rb Ca H H Rb H Ho Te Ho Te Ho Te Ho Te", "substrate_atoms": 21, "positions_from_the_learned_potential_A": [[0.0, 4.45, 6.62], [2.23, 2.22, 6.72], [4.46, 0.0, 8.92], [2.23, 0.0, 8.93], [0.0, 2.23, 8.94], [2.23, 2.23, 11.09], [4.46, 4.46, 11.21], [2.23, 2.23, 13.97], [0.0, 0.0, 14.09], [2.23, 2.23, 16.27], [4.46, 2.23, 16.27], [2.23, 4.46, 16.27], [4.46, 4.46, 18.45], [2.23, 2.23, 18.57], [0.0, 0.0, 21.32], [2.23, 2.23, 21.45], [4.46, 0.01, 23.61], [2.22, 0.01, 23.67], [4.45, 2.23, 23.67], [2.22, 2.24, 25.54], [4.45, 4.43, 26.32], [2.21, 2.46, 37.68], [4.44, 0.23, 38.18], [4.46, 0.25, 35.05], [2.23, 2.48, 34.78], [2.23, 2.2, 31.8], [4.46, 4.46, 31.87], [4.44, 4.43, 28.79], [2.21, 2.2, 28.79]], "relaxed_positions_A": [[0.0, 4.45, 6.62], [2.23, 2.22, 6.72], [4.46, 0.0, 8.92], [2.23, 0.0, 8.93], [0.0, 2.23, 8.94], [2.23, 2.23, 11.09], [4.46, 4.46, 11.21], [2.23, 2.23, 13.97], [0.0, 0.0, 14.09], [2.23, 2.23, 16.27], [4.46, 2.23, 16.27], [2.23, 4.46, 16.27], [4.46, 4.46, 18.45], [2.23, 2.23, 18.57], [0.0, 0.0, 21.32], [2.23, 2.23, 21.45], [4.46, 0.0, 23.65], [2.23, -0.0, 23.58], [4.46, 2.23, 23.58], [2.23, 2.23, 25.49], [4.46, 4.47, 26.19], [2.2, 2.23, 37.52], [4.43, 0.0, 38.02], [4.45, 0.02, 34.89], [2.22, 2.25, 34.62], [2.23, 2.26, 31.66], [4.46, 4.49, 31.75], [4.45, 4.47, 28.71], [2.22, 2.25, 28.7]], "largest_force_eV_per_A": 0.037}, "run_times": ["structure search with the learned potential PET-MAD and D3 (29 atoms): 96 s on 16 vCPUs (Intel Xeon).", "r²SCAN+rVV10 potentials and edges of a bulk crystal in our DFT code (7 atoms): 9 s on 16 vCPUs (AMD EPYC).", "HSE06 band edges of a bulk crystal in our DFT code (7 atoms): 9 s on 16 vCPUs (Intel Xeon).", "r²SCAN+rVV10 relaxation of a slab in our DFT code, 3 runs (8 to 29 atoms): 13 to 68 s each on 16 vCPUs (AMD EPYC).", "r²SCAN+rVV10 single point of a slab in our DFT code, 3 runs (8 to 29 atoms): 9 to 27 s each on 16 vCPUs (AMD EPYC)."]}